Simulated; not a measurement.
{"property": "formation energy and charge levels of a defect in a 2D semiconductor or insulator", "host": "monolayer SnSe₂ (1T)", "formula": "SnSe2", "defect": "an interstitial of H inside the layer", "symbol": "H_i", "series": ["Interstitials in monolayer SnSe₂, with what is put in changing", "Monolayers with H as an interstitial, with the host changing"], "method": "Plane-wave PAW DFT, on a free-standing monolayer that repeats only in its plane, with no symmetry and no vibrations. r²SCAN+rVV10 made 13 rough relaxations in a cell of 36 sites at one k-point, from different sites, and from the lowest neutral shapes among 120 relaxations in the learned potential PET-MAD and in another.", "no_result": "No interstitial was found, since from every start the neutral atom came out of the layer or displaced another. In the lowest of their ends: One H lies 0.83 Å beyond the sheet's outer plane of atoms, leaning from its nearest atom, with 1 Se at 1.49 Å.", "run_times": ["r²SCAN+rVV10 single point (36 atoms): 18 s on 4 vCPUs (AMD EPYC).", "r²SCAN+rVV10 rough relaxations of the search, up to eight in turn, in the DFT code, 2 runs (37 atoms): 756 to 800 s each on 4 vCPUs (AMD EPYC 9755).", "relaxations with a learned potential, and not DFT (37 atoms): 8 s on one shared H100.", "relaxations with the learned potential PET-MAD, and not DFT (37 atoms): 125 s on 16 vCPUs (AMD EPYC)."]}